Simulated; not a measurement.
{"series": "O replaced by 2 X (1.9 per nm², or 1/3 for each (1×1) cell of the unreconstructed face), on bare rutile GeO₂(110)", "what_changes": "the halogen X", "about": "These values are gathered from the members' own records, and the series may have further members that aren't given here. A pair of members is compared in the methods that have both. The methods disagree on it if two put it in opposite orders, each by more than any stated margin, and it's otherwise too close to tell if one is within that margin. Signs are counted likewise. A percentage is null where the mean size is within the margin. Agreement between methods doesn't show that they're right.", "quantities": [{"quantity": "the mean energy of O(surface) + 2 HX(g) → 2 X(surface) + H₂O(g), in eV", "methods_and_checks": ["r²SCAN+rVV10, on the lowest structures that a search on learned potentials and DFT's relaxations found. A mean or a change counts from the starting surface. RPBE, rev-vdW-DF2 and HSE06 are single points on the r²SCAN+rVV10 structures and lattice, and of those only rev-vdW-DF2 has dispersion. The cell keeps the untreated lattice, so a modified layer can be strained. Energies have no zero-point, thermal or spin–orbit terms, and none is a barrier. These values haven't been checked against measurements."], "members": [{"member": "F", "note": "The added atoms lie on the surface, and break none of its back bonds.", "r²SCAN+rVV10": -1.69, "RPBE": -1.01, "rev-vdW-DF2": -1.34, "HSE06": -1.39}, {"member": "Cl", "note": "The added atoms lie on the surface, and break none of its back bonds.", "r²SCAN+rVV10": -1.25, "RPBE": -0.42, "rev-vdW-DF2": -1.08, "HSE06": -0.91}, {"member": "Br", "note": "The added atoms lie on the surface, and break none of its back bonds.", "r²SCAN+rVV10": -1.3, "RPBE": -0.41, "rev-vdW-DF2": -1.15, "HSE06": -0.9}], "agreement": {"margin": 0.03, "all methods": {"on_each_member's_sign": {"agree": 3, "disagree": 0}, "on_each_pair's_order": {"agree": 2, "disagree": 0, "too_close_to_tell": 1}}, "RPBE against r²SCAN+rVV10": {"on_each_member's_sign": {"agree": 3, "disagree": 0}, "on_each_pair's_order": {"agree": 2, "disagree": 0, "too_close_to_tell": 1}, "mean_difference": 0.8, "mean_absolute_difference_as_percent_of_the_mean_size": 56.6, "mean_absolute_difference_in_changes_between_members_as_percent_of_their_mean_size": 47.7}, "rev-vdW-DF2 against r²SCAN+rVV10": {"on_each_member's_sign": {"agree": 3, "disagree": 0}, "on_each_pair's_order": {"agree": 3, "disagree": 0}, "mean_difference": 0.223, "mean_absolute_difference_as_percent_of_the_mean_size": 15.8, "mean_absolute_difference_in_changes_between_members_as_percent_of_their_mean_size": 45.5}, "HSE06 against r²SCAN+rVV10": {"on_each_member's_sign": {"agree": 3, "disagree": 0}, "on_each_pair's_order": {"agree": 2, "disagree": 0, "too_close_to_tell": 1}, "mean_difference": 0.347, "mean_absolute_difference_as_percent_of_the_mean_size": 24.5, "mean_absolute_difference_in_changes_between_members_as_percent_of_their_mean_size": 22.7}}}, {"quantity": "the rise of the vacuum level over the slab's inside, in eV", "methods_and_checks": ["r²SCAN+rVV10, on the lowest structures that a search on learned potentials and DFT's relaxations found. A mean or a change counts from the starting surface. RPBE, rev-vdW-DF2 and HSE06 are single points on the r²SCAN+rVV10 structures and lattice, and of those only rev-vdW-DF2 has dispersion. The cell keeps the untreated lattice, so a modified layer can be strained. Energies have no zero-point, thermal or spin–orbit terms, and none is a barrier. These values haven't been checked against measurements."], "members": [{"member": "F", "r²SCAN+rVV10": 0.5, "RPBE": 0.51, "rev-vdW-DF2": 0.5, "HSE06": 0.52}, {"member": "Cl", "r²SCAN+rVV10": 0.05, "RPBE": 0.1, "rev-vdW-DF2": 0.02, "HSE06": 0.04}, {"member": "Br", "r²SCAN+rVV10": -0.17, "RPBE": -0.14, "rev-vdW-DF2": -0.23, "HSE06": -0.19}], "agreement": {"margin": 0.03, "all methods": {"on_each_member's_sign": {"agree": 2, "disagree": 0, "too_close_to_tell": 1}, "on_each_pair's_order": {"agree": 3, "disagree": 0}}, "RPBE against r²SCAN+rVV10": {"on_each_member's_sign": {"agree": 3, "disagree": 0}, "on_each_pair's_order": {"agree": 3, "disagree": 0}, "mean_difference": 0.03, "mean_absolute_difference_as_percent_of_the_mean_size": 12.5, "mean_absolute_difference_in_changes_between_members_as_percent_of_their_mean_size": 6.0}, "rev-vdW-DF2 against r²SCAN+rVV10": {"on_each_member's_sign": {"agree": 2, "disagree": 0, "too_close_to_tell": 1}, "on_each_pair's_order": {"agree": 3, "disagree": 0}, "mean_difference": -0.03, "mean_absolute_difference_as_percent_of_the_mean_size": 12.5, "mean_absolute_difference_in_changes_between_members_as_percent_of_their_mean_size": 9.0}, "HSE06 against r²SCAN+rVV10": {"on_each_member's_sign": {"agree": 3, "disagree": 0}, "on_each_pair's_order": {"agree": 3, "disagree": 0}, "mean_difference": -0.00333, "mean_absolute_difference_as_percent_of_the_mean_size": 6.9, "mean_absolute_difference_in_changes_between_members_as_percent_of_their_mean_size": 6.0}}}, {"quantity": "the energy to take off GeX₄(g), in eV", "methods_and_checks": ["r²SCAN+rVV10. Each value is one local removal from the lowest structure that a search found, with ligands from within 5 Å. What stays behind was only relaxed, so a value is an upper bound, and can jump by several eV between members with the atom that was within reach and how well its hole heals. All the methods share those structures, so their agreement doesn't make such a jump a trend in etching. None has been checked against a measurement. RPBE, rev-vdW-DF2 and HSE06 are single points on the r²SCAN+rVV10 structures and lattice, and of those only rev-vdW-DF2 has dispersion. The cell keeps the untreated lattice, so a modified layer can be strained. Energies have no zero-point, thermal or spin–orbit terms, and none is a barrier."], "members": [{"member": "Cl", "note": "Bonds cut: 6 Ge–O and 6 Ge–Cl. It had none of its 4 ligands, and took 4 from other atoms.", "r²SCAN+rVV10": 3.43, "RPBE": 0.07, "rev-vdW-DF2": 2.59, "HSE06": 1.92}, {"member": "Br", "note": "Bonds cut: 6 Ge–O and 6 Ge–Br. It had none of its 4 ligands, and took 4 from other atoms.", "r²SCAN+rVV10": 3.09, "RPBE": -0.43, "rev-vdW-DF2": 2.27, "HSE06": 1.45}], "agreement": {"margin": 0.03, "all methods": {"on_each_member's_sign": {"agree": 1, "disagree": 1}, "on_each_pair's_order": {"agree": 1, "disagree": 0}}, "RPBE against r²SCAN+rVV10": {"on_each_member's_sign": {"agree": 1, "disagree": 1}, "on_each_pair's_order": {"agree": 1, "disagree": 0}, "mean_difference": -3.44, "mean_absolute_difference_as_percent_of_the_mean_size": 105.5, "mean_absolute_difference_in_changes_between_members_as_percent_of_their_mean_size": 47.1}, "rev-vdW-DF2 against r²SCAN+rVV10": {"on_each_member's_sign": {"agree": 2, "disagree": 0}, "on_each_pair's_order": {"agree": 1, "disagree": 0}, "mean_difference": -0.83, "mean_absolute_difference_as_percent_of_the_mean_size": 25.5, "mean_absolute_difference_in_changes_between_members_as_percent_of_their_mean_size": 5.9}, "HSE06 against r²SCAN+rVV10": {"on_each_member's_sign": {"agree": 2, "disagree": 0}, "on_each_pair's_order": {"agree": 1, "disagree": 0}, "mean_difference": -1.58, "mean_absolute_difference_as_percent_of_the_mean_size": 48.3, "mean_absolute_difference_in_changes_between_members_as_percent_of_their_mean_size": 38.2}}}]}